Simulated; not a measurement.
{"property": "nucleation of a metal on a surface: a small cluster, flat against heaped", "metal": "Mo", "atoms": 4, "substrate": "Ru(0001), with a quarter layer of O in hcp hollows (2×2)", "series": ["Mo clusters on Ru(0001), with a quarter layer of O in hcp hollows (2×2), by the number of atoms", "Clusters of 4 atoms on Ru(0001), with a quarter layer of O in hcp hollows (2×2), by the metal", "Clusters of 4 Mo atoms, by the substrate"], "slab": "The slab was cut from the bulk crystal, with 4 atomic layers. The lowest 2 are held at the bulk's places. Its cell has 68 atoms.", "method": "Plane-wave PAW DFT, with a dipole correction, a 3×3 k-mesh and 0.15 eV of Gaussian smearing, from which the energies are extrapolated to none. r²SCAN+rVV10 (cutoff 570 eV) chose the structures. RPBE (510 eV) and PBEsol (510 eV) relaxed those again wherever they give a value, with no wider search. All are on r²SCAN+rVV10's lattice. In the DFT code each final energy had a search for lower electronic states with collinear spins, which doesn't try every magnetic order. There is no spin–orbit, zero-point or thermal term, and no vibrations were calculated. The free atom is in each method's lowest state, which needn't be the real atom's.", "search": "The learned potentials PET-MAD-S v1.6.0 and PET-OMat-S v1.0.0 (with D3) and a third one relaxed 466 random, grown and altered starts, and any that split or came within 4.3 Å of its periodic image was dropped. r²SCAN+rVV10 at 450 eV on a 2×2 k-mesh shifted off Γ began to relax 20 of their low structures, and went on with 7, of which 3 had the full settings. A potential also chose some of the relaxations' steps, but every structure here ends on DFT's own forces (at most 0.06 eV/Å, or 0.08 in the other relaxed methods).", "definitions": "A cluster is heaped if an atom sits on top of others, or stands over 1.2 Å above one and clearly further from the slab, so an upright one counts. Any other is called flat, and can be tilted, puckered or even three-dimensional. Either may be a saddle. One under which a bond of the slab has parted counts apart, as reacted. Reactions, alloying and defects weren't searched for. But for their difference, the energies are of the lower of flat and heaped, and a positive binding is a gain.", "known_errors": "This method missed our own marks against measurements. In r²SCAN+rVV10, dimers' binding on metals had a median error of 47% (0.09 eV; always guessing the measured median gives 34%), too strong in 6 of 14, with the right sign in 10 of 11 changes over 0.1 eV. Lone atoms' binding, nearly all on metals, had a median error of 26% (0.53 eV; always guessing the measured median gives 15%), too strong in 21 of 26, with the right sign in 48 of 62 changes over 0.1 eV. Whether the flat cluster of six is the lower gave the observed wetting in 50 of 59 pairs, and wrongly said 'wets' in 9 and 'does not wet' in 0, while guessing that metals alone are wetted gets 50. No nitride, silica or passivated face was among these. A search of twice the effort from another seed, on 25 random pairs of this sort, ended over 0.1 eV lower for 8 of 129 structures and as much higher for 1 (by at most 1.2 eV, or 11% of that one's binding against free atoms). It found 6 forms that the first hadn't, and missed 3. With a denser mesh (and a metal one layer thicker) or a wider sheet, the binding per atom of 12 clusters of four against free atoms moved by at most 0.09 eV (2%). Heaped less flat moved by at most 0.11 eV (10% of its mean size), but for one case whose new search missed the lowest heap, by 2.0 eV.", "doubts": ["Some of these results are doubtful; see the notes after them."], "energies_eV": {"heaped less flat, for the whole cluster (positive if flat is lower)": {"r²SCAN+rVV10": 0.79, "PBEsol": 0.66}, "binding per atom, against lone adatoms": {"r²SCAN+rVV10": 0.78, "PBEsol": 0.79}, "binding of the last atom, against a lone adatom": {"r²SCAN+rVV10": 1.06, "PBEsol": 0.97}, "energy per atom over the bulk metal": {"r²SCAN+rVV10": 1.51, "PBEsol": 1.55}, "binding per atom, against free atoms": {"r²SCAN+rVV10": 4.48, "PBEsol": 5.57}, "binding against two clusters, of 2 and 2 atoms": {"r²SCAN+rVV10": 1.3, "PBEsol": 1.24}}, "agreement_on_the_sign": {"heaped less flat, for the whole cluster (positive if flat is lower)": "all 2 methods agree", "binding per atom, against lone adatoms": "all 2 methods agree"}, "changes_of_form": ["In RPBE the flat cluster reacted with the surface."], "reacted_over_the_lowest_intact_in_r²SCAN+rVV10_eV": -5.57, "structures_in_r²SCAN+rVV10": {"surface_cell_ang": [[10.79, 0.0], [-5.39, 9.34]], "flat": {"shape": "planar", "raised_atoms": 0, "distances_between_neighbours_ang": [2.24, 2.32, 2.47, 2.5, 2.88], "each_atom's_nearest_in_the_slab_ang": ["O 2.59, Ru 2.63, Ru 2.64, Ru 2.92", "O 2.05", "O 2.03", "O 2.24, Ru 2.43"], "heights_over_the_clean_slab's_highest_atom_but_H_ang": [1.16, 1.29, 1.15, 1.05], "largest_move_of_a_slab_atom_but_H_ang": 0.28, "bader_charge_e": 1.86, "atoms'_Hirshfeld_moments_muB": [-0.2, 0.8, 0.2, 0.7], "moment_of_the_cell_muB": 2.0, "work_function_eV": 3.92, "binding_within_the_cluster_lifted_off_and_frozen_eV": 7.22, "binding_of_that_frozen_cluster_to_the_slab_eV": 10.69, "distance_to_its_periodic_image_ang": 7.1, "atoms_from_its_middle_ang": ["Mo 1.32 0.56 -0.01", "Mo -0.54 1.80 0.13", "Mo -1.35 -0.53 -0.01", "Mo 0.58 -1.82 -0.11"], "nearest_slab_atoms_ang": ["O -2.94 -1.39 -0.94", "O -0.10 3.42 -1.04", "O 2.61 -1.45 -1.00", "Ru 1.28 -2.24 -2.41", "Ru -0.09 0.14 -2.18", "Ru 2.64 0.22 -2.27", "Ru -1.50 2.48 -2.31", "Ru -1.35 -2.25 -2.20", "Ru -2.80 0.24 -2.28", "Ru 1.35 2.46 -2.23"]}, "heaped": {"shape": "three-dimensional", "raised_atoms": 1, "distances_between_neighbours_ang": [2.31, 2.33, 2.41, 2.52, 2.62, 2.94], "each_atom's_nearest_in_the_slab_ang": ["O 2.02", "Ru 3.90", "O 2.03", "O 2.19"], "heights_over_the_clean_slab's_highest_atom_but_H_ang": [1.19, 2.88, 1.02, 1.07], "largest_move_of_a_slab_atom_but_H_ang": 0.25, "bader_charge_e": 1.74, "atoms'_Hirshfeld_moments_muB": [0.0, 0.0, 0.0, 0.0], "moment_of_the_cell_muB": 0.0, "work_function_eV": 3.9, "binding_within_the_cluster_lifted_off_and_frozen_eV": 6.65, "binding_of_that_frozen_cluster_to_the_slab_eV": 10.47, "distance_to_its_periodic_image_ang": 8.2, "atoms_from_its_middle_ang": ["Mo 1.04 -1.02 -0.35", "Mo -0.34 0.22 1.34", "Mo -1.52 -0.49 -0.52", "Mo 0.82 1.30 -0.47"], "nearest_slab_atoms_ang": ["O 2.63 -1.79 -1.36", "O -2.94 -1.69 -1.34", "O -0.14 3.03 -1.40", "Ru -0.15 -0.06 -2.54", "Ru 1.25 2.29 -2.78", "Ru -2.93 0.00 -2.69", "Ru 1.16 -2.48 -2.68", "Ru 2.55 0.02 -2.54", "Ru -1.43 -2.47 -2.60", "Ru -1.59 2.20 -2.61"]}, "reacted": {"shape": "planar", "distances_between_neighbours_ang": [2.42, 2.65, 2.72, 2.77, 3.03], "each_atom's_nearest_in_the_slab_ang": ["O 1.90, O 1.90", "O 1.99", "O 1.87, O 1.92", "O 1.92"], "heights_over_the_clean_slab's_highest_atom_but_H_ang": [1.02, 0.89, 1.12, 0.83], "slab_bonds_parted": {"O–Ru": 9}, "largest_move_of_a_slab_atom_but_H_ang": 2.77, "bader_charge_e": 4.37, "atoms'_Hirshfeld_moments_muB": [0.0, 0.0, 0.0, 0.0], "moment_of_the_cell_muB": 0.0, "work_function_eV": 4.97, "distance_to_its_periodic_image_ang": 6.8, "atoms_from_its_middle_ang": ["Mo -1.07 -1.16 0.06", "Mo 0.89 1.15 -0.08", "Mo -1.50 1.45 0.15", "Mo 1.68 -1.45 -0.13"], "nearest_slab_atoms_ang": ["O -0.18 2.19 1.24", "O 0.29 -2.05 1.05", "O -2.43 -0.08 0.84", "Ru 0.69 -2.18 -2.12", "Ru 0.73 2.56 -2.10", "Ru -1.98 -2.17 -2.04", "Ru -2.02 2.55 -2.07", "Ru -0.63 0.22 -2.07", "Ru 2.15 0.19 -2.11", "Ru 3.46 -2.18 -2.07", "Ru -3.36 0.19 -2.12"]}}, "lone_adatom": {"binding_against_the_free_atom_eV": {"r²SCAN+rVV10": 3.7, "RPBE": 3.39, "PBEsol": 4.78}, "in_r²SCAN+rVV10": {"each_atom's_nearest_in_the_slab_ang": ["Ru 2.24, Ru 2.48, Ru 2.48"], "heights_over_the_clean_slab's_highest_atom_but_H_ang": [0.69], "largest_move_of_a_slab_atom_but_H_ang": 0.15, "bader_charge_e": 0.69, "atoms'_Hirshfeld_moments_muB": [1.2], "moment_of_the_cell_muB": 0.0, "work_function_eV": 4.41}}, "free_atom's_unpaired_electrons": {"r²SCAN+rVV10": 6.0, "RPBE": 6.0, "PBEsol": 6.0}, "bulk_metal_cohesive_energy_eV": {"r²SCAN+rVV10": 5.99, "RPBE": 5.65, "PBEsol": 7.12}, "clean_slab_in_r²SCAN+rVV10": {"work_function_eV": 5.3}, "other_runs": "Those of the lone adatom, the clean slab and the other references are in this pair's record of two atoms, and each smaller cluster's in its own.", "notes_on_the_results": {"doubts": ["With 4 Mo a learned potential gave a lower structure that came too near its periodic image, such as an endless chain, so a larger cell may hold a lower and longer shape.", "With 1, 2, 3 and 4 Mo a reacted structure lies lower in r²SCAN+rVV10, so the intact ones that the energies use are only metastable.", "The clean slab is magnetic in r²SCAN+rVV10, which may be an artefact, and the energies there include whatever of that magnetism the metal quenches."]}, "run_times": ["relaxations with a learned potential, and not DFT, 4 runs (72 atoms): 1 to 24 s each on one shared H100.", "search for a cluster's structures on the learned potential PET-MAD-S v1.6.0 (72 atoms): 957 s on 8 vCPUs (AMD EPYC).", "search for a cluster's structures on the learned potential PET-OMat-S v1.0.0 (72 atoms): 390 s on 8 vCPUs (AMD EPYC).", "r²SCAN+rVV10 points of a first look at a cluster, in the DFT code, 6 runs (72 atoms): 339 to 449 s each on 8 vCPUs (AMD EPYC).", "r²SCAN+rVV10 points of a first look at a cluster (first steps chosen on PET-OMat-S v1.0.0, corrected to them), in the DFT code, 8 runs (72 atoms): 398 to 1,212 s each on 8 vCPUs (AMD EPYC, Intel Xeon).", "r²SCAN+rVV10 points of a first look at a cluster (first steps chosen on PET-MAD-S v1.6.0, corrected to them), in the DFT code, 6 runs (72 atoms): 345 to 452 s each on 8 vCPUs (AMD EPYC).", "r²SCAN+rVV10 points that relax a cluster (first steps chosen on PET-MAD-S v1.6.0, corrected to them), in the DFT code (72 atoms): 449 s on 8 vCPUs (AMD EPYC).", "r²SCAN+rVV10 points that relax a cluster (first steps chosen on PET-OMat-S v1.0.0, corrected to them), in the DFT code, 2 runs (72 atoms): 1,264 to 2,398 s each on 8 vCPUs (AMD EPYC).", "r²SCAN+rVV10 points that relax a cluster, with the search for lower states, in the DFT code, 2 runs (72 atoms): 3,317 to 3,347 s each on 16 vCPUs (AMD EPYC).", "r²SCAN+rVV10 points that relax a cluster, with the search for lower states (first steps chosen on PET-MAD-S v1.6.0, corrected to them), in the DFT code (72 atoms): 1,610 s on 16 vCPUs (AMD EPYC).", "RPBE points that relax a cluster, with the search for lower states, in the DFT code, 3 runs (72 atoms): 617 to 4,299 s each on 16 vCPUs (AMD EPYC, Intel Xeon).", "PBEsol points that relax a cluster, with the search for lower states, in the DFT code, 2 runs (72 atoms): 993 to 2,439 s each on 16 vCPUs (AMD EPYC, Intel Xeon).", "r²SCAN+rVV10 single points of a cluster lifted off its slab, with the search for lower states, in the DFT code, 2 runs (4 atoms): 450 to 456 s each on 8 vCPUs (AMD EPYC)."]}